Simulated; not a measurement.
{"formula": "Tl3GdS3", "space_group": "P2_1/m", "property": "band gap", "method": {"name": "HSE06, without phonons or spin–orbit coupling, but for the values that name the coupling", "program": "dft", "known_error": "In our tests on 150 semiconductors to which it gave 1 to 4 eV, HSE06 missed the measured gap by 0.3 eV on average, and was up to about 1 eV too narrow in ionic ones."}, "notes": ["Whether the gap is direct is judged in the zone of the magnetic cell, which is twice as large as the crystal's primitive cell and folds its bands.", "That is with the moments along c, and is only an estimate, since a magnet's band edges may be other states in the two methods.", "The remaining notes are on the crystal's structure and ground state.", "r²SCAN+rVV10 can choose the wrong magnetic order, or give one to a crystal that really has none."], "caution": "The crystal's structure or ground state is in some doubt; see the notes after the results.", "structure": {"cell": {"a": 8.569, "b": 4.047, "c": 11.698, "beta": 96.43}, "sites": [["Tl", "2e", 0.1062, 0.25, 0.3525], ["Tl", "2e", 0.1755, 0.25, 0.856], ["Tl", "2e", 0.6637, 0.25, 0.8829], ["Gd", "2e", 0.6121, 0.25, 0.3831], ["S", "2e", 0.1678, 0.25, 0.6035], ["S", "2e", 0.5815, 0.25, 0.1473], ["S", "2e", 0.6101, 0.25, 0.6191]], "relaxed_in": "r²SCAN+rVV10", "starting_structure": "a guess, made by putting other elements into another crystal's structure, and relaxing or resizing it with learned potentials"}, "values": {"band_gap_eV": 1.58, "gap_type": "indirect", "least_direct_gap_eV": 1.86, "band_gap_with_spin_orbit_eV": 1.47}, "ground_state": {"method": "r²SCAN+rVV10", "program": "dft", "energy_above_hull_meV_per_atom": 0, "band_gap_eV": 1.27, "band_gap_with_spin_orbit_eV": 1.17, "magnetic_order": "antiferromagnetic"}, "notes_on_the_results": {"notes": ["The gap with spin–orbit coupling is HSE06's, less the 0.11 eV that the coupling takes from the gap in r²SCAN+rVV10 on this structure.", "The remaining notes are on the crystal's structure and ground state.", "The ground state's band edges weren't searched for again with spin–orbit coupling, so its gap with that may be too wide."]}, "run_times": {"this_property": ["HSE06 single point with band energies (28 atoms, 12 k-points, bands at 6 k-points, spin-polarised): 91 s on 32 vCPUs (Intel Xeon).", "PBEsol+U single point (28 atoms, 4 k-points, spin-polarised): 20 s on 4 vCPUs (Intel Xeon).", "HSE06 single point (28 atoms, 12 k-points, spin-polarised): 70 s on 32 vCPUs (Intel Xeon).", "Together these used 87 vCPU-minutes."]}}